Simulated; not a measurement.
{"formula": "FrCaAlF6", "space_group": "Imma", "property": "Bader charges", "method": {"name": "r²SCAN, with Bader's analysis of the density", "program": "our DFT code", "known_error": "In our tests on over 100 crystals, our DFT code's and VASP's mean charges of an element differed by 0.01 e in the median, and by about 0.3 e at most, in perchlorates, where our DFT code's match a calculation with all the electrons."}, "notes": ["Sites are numbered by element in the order of the structure's list, and are given only where an element's atoms differ by 0.05 e or more.", "A Bader charge is not an oxidation state: in a salt it's usually smaller, and in an alloy it also counts how the atoms share the space.", "Our own script averages the atoms' charges, and gives any maximum of the density on a bond between two like atoms of a non-metal or metalloid to those atoms.", "The values leave out spin–orbit coupling.", "The remaining notes are on the crystal's structure and ground state.", "Nearly all the compounds of Fr from which the hull is built are copies of like elements' compounds, so a missing competing phase is likelier than usual.", "The gap of a halide in r²SCAN is typically 25 to 35% too narrow, by our tests."], "values": {"mean_charges_e": {"Fr": 0.95, "Ca": 1.69, "Al": 2.64, "F": -0.88}, "charges_of_unlike_sites_e": {"F1": -0.91, "F2": -0.85, "F3": -0.88}, "mean_basin_volumes_Å3": {"Fr": 41.3, "Ca": 11.6, "Al": 3.0, "F": 15.4}}, "structure": {"cell": {"a": 7.278, "b": 7.85, "c": 10.4}, "sites": [["Fr", "4e", 0, 0.25, 0.6072], ["Ca", "4a", 0, 0, 0], ["Al", "4c", 0.25, 0.25, 0.25], ["F", "4e", 0, 0.25, 0.2677], ["F", "4e", 0, 0.25, 0.902], ["F", "16j", 0.2334, 0.0884, 0.1281]], "relaxed_in": "r²SCAN", "starting_structure": "a guess, made by putting other elements into another crystal's structure, with its cell estimated from like compounds, by learned potentials and a fit to DFT's volumes"}, "ground_state": {"method": "r²SCAN", "program": "our DFT code", "energy_above_hull_meV_per_atom": 0, "magnetic_order": "none"}, "run_times": {"this_property": ["Our DFT code, r²SCAN single point with Bader charges (18 atoms, 5×5×5 k-mesh): 46 s on 4 vCPUs (Intel Xeon)."]}}